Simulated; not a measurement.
{"formula": "Sr2Mn2O4Te", "space_group": "Pnma", "property": "Bader charges", "method": {"name": "r²SCAN, with Bader's analysis of the density", "program": "our DFT code", "known_error": "In our tests on over 100 crystals, our DFT code's and VASP's mean charges of an element differed by 0.01 e in the median, and by about 0.3 e at most, in perchlorates, where our DFT code's match a calculation with all the electrons."}, "notes": ["Sites are numbered by element in the order of the structure's list, and are given only where an element's atoms differ by 0.05 e or more.", "A Bader charge is not an oxidation state: in a salt it's usually smaller, and in an alloy it also counts how the atoms share the space.", "Our own script averages the atoms' charges, and gives any maximum of the density on a bond between two like atoms of a non-metal or metalloid to those atoms.", "The values leave out spin–orbit coupling.", "The remaining notes are on the crystal's structure and ground state.", "r²SCAN can choose the wrong magnetic order, or give one to a crystal that really has none."], "caution": "The crystal's structure or ground state is in some doubt; see the notes after the results.", "structure": {"cell": {"a": 9.604, "b": 10.443, "c": 6.35}, "sites": [["Sr", "8d", 0.1271, 0.0431, 0.2373], ["Mn", "4c", 0.1256, 0.25, 0.7363], ["Mn", "4c", 0.3795, 0.25, 0.5427], ["O", "8d", 0.0249, 0.1296, 0.9008], ["O", "8d", 0.2327, 0.1279, 0.5795], ["Te", "4c", 0.3804, 0.25, 0.0832]], "relaxed_in": "r²SCAN", "starting_structure": "a guess, made by putting other elements into another crystal's structure, and relaxing or resizing it with learned potentials"}, "values": {"mean_charges_e": {"Sr": 1.59, "Mn": 1.61, "O": -1.29, "Te": -1.26}, "charges_of_unlike_sites_e": {"Mn1": 1.64, "Mn2": 1.59}, "mean_basin_volumes_Å3": {"Sr": 18.5, "Mn": 9.5, "O": 14.7, "Te": 44.3}}, "ground_state": {"method": "r²SCAN", "program": "our DFT code", "energy_above_hull_meV_per_atom": 0, "magnetic_order": "antiferromagnetic"}, "notes_on_the_results": {"notes": ["The remaining notes are on the crystal's structure and ground state.", "Without a U, the gap in r²SCAN of a compound with moments on an open d shell can be several times too narrow."]}, "run_times": {"this_property": ["Our DFT code, r²SCAN single point with Bader charges (36 atoms, 60 k-points, spin-polarised): 1.8 min on 16 vCPUs (AMD EPYC)."]}}